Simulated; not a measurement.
{"formula": "ZnMnIn4Se8", "space_group": "P-4", "property": "magnetic ground state among collinear orders", "method": {"name": "r²SCAN+rVV10", "program": "dft", "known_error": "On insulators without a U in our tests, it told rightly whether a magnet has a net moment or is an antiferromagnet in 124 of 135, missed measured ordered moments by 0.4 μB on average, and gave an order to 9 of 22 that really have none. Its competing phases and elements may have used any of our builds. Put on one zero, their energies agreed within 0.13 meV per atom in nine of ten, but about one magnetic run in fifty ended in another state."}, "notes": ["The moments are spins alone, and a site's is that within a sphere whose radius is about 0.4 of its atom's shortest bond.", "Without a U, the gap in r²SCAN+rVV10 of a compound with moments on an open d shell can be several times too narrow."], "caution": "Some of these results are doubtful; see the notes after them.", "structure": {"cell": {"a": 5.743, "c": 11.553}, "sites": [["Zn", "1a", 0, 0, 0], ["Mn", "1d", 0.5, 0.5, 0.5], ["In", "1b", 0, 0, 0.5], ["In", "1c", 0.5, 0.5, 0], ["In", "2g", 0, 0.5, 0.2475], ["Se", "4h", 0.2168, 0.2632, 0.8697], ["Se", "4h", 0.2327, 0.7219, 0.6345]], "relaxed_in": "r²SCAN+rVV10", "starting_structure": "a guess, made by putting other elements into a structure that a learned potential had relaxed, and scaling its cell"}, "values": {"magnetic_order": "antiferromagnetic", "kind_of_order_is_decided_in_this_method": true, "net_moment_μB_per_formula_unit": 0.0, "site_moments_μB": {"Mn": [4.26, -4.26]}, "list_of_orders": [{"order": "the ground state's order (spins opposed in half of the Mn–Mn pairs at 5.74 Å and all at 11.55 Å)", "energy_meV_per_magnetic_atom": -8.7}, {"order": "spins opposed in half of the Mn–Mn pairs at 5.74 Å and none at 11.55 Å", "energy_meV_per_magnetic_atom": -8.6}, {"order": "spins opposed in all of the Mn–Mn pairs at 5.74 Å and all at 11.55 Å", "energy_meV_per_magnetic_atom": -2.3}, {"order": "spins opposed in all of the Mn–Mn pairs at 5.74 Å and none at 11.55 Å", "energy_meV_per_magnetic_atom": -2.0}, {"order": "parallel spins", "energy_meV_per_magnetic_atom": 0}]}, "ground_state": {"method": "r²SCAN+rVV10", "program": "dft", "energy_above_hull_meV_per_atom": 2}, "notes_on_the_results": {"notes": ["By their coarse meshes of k-points, the list's energies can be several meV off.", "Spins are opposed in half of the Mn–Mn pairs at 5.74 Å and in all at 8.12 Å. The spins form alternating (101) layers, 5.1 Å apart.", "This is the lowest state found from six collinear starts. The list's distances and energies, per Mn, are from rougher runs with fewer k-points, on the structure relaxed from parallel spins. With the full k-points, and relaxed only where that promised a gain, this state lies 8.4 meV per Mn below parallel spins. Relaxing this order promised next to no gain, so its structure is the one to which the parallel start relaxed. The list leaves out further states, from −0.1 up."]}}